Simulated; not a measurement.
{"material": "Pm-3m BaMoO₃(110) on I-42d CuBSe₂(101)", "family": "metals on semiconductors and insulators", "design": {"substrate": "CuBSe2", "film": "BaMoO3", "fit": 1}, "method": "One abrupt interface between two stoichiometric slabs in vacuum, at 0 K, with the film strained to the substrate. Indices are on the axes of each space group's standard setting. Each crystal was relaxed beforehand in r²SCAN+rVV10 in VASP. The learned potential PET-MAD ranked its faces and endings, and with D3 chose the arrangement, and but for magnetic metals and some other magnets set the film's thinning and inner displacements and each slab's far face, which DFT holds as they are. r²SCAN+rVV10 in our DFT code (PAW, 480 eV, dipole correction) relaxed up to 6 Å on each side of the interface, and the same atoms of each slab alone, for up to three pairs of endings. The values are those of the pair with the highest work of separation less the cost of its two cuts, which is the potential's less what the bare slabs gain in DFT. Band edges are those of the unstrained bulk crystals in HSE06, plus any spin–orbit shift from r²SCAN in VASP, lined up by the atoms' potentials in each slab's middle, and followed to the interface along any field there.", "check_against_measurements": {"summary": "The barriers were compared with published measurements on 249 pairs, whatever face was measured and with a pair's two barriers related by its measured gap, and were 0.45 eV off for electrons and 0.53 for holes (root mean square), with the largest misses on wide gaps. Their differences between two substrates under one metal beat predicting none, though for electrons only narrowly without the gaps of over 5 eV, but those between two metals on one substrate didn't: they were 0.44 eV off against 0.38, though 70% of those measured at 0.2 eV or more had the right sign. The works were compared with those of 62 pairs, mostly from liquid drops on ceramics or glass and then raised by 28% (the median by which the solid metals' calculated surface energies exceed their liquids' measured surface tensions), and were 0.76 J/m² too high on average, most of all on nitrides, SiC and diamond, and their differences were worse than predicting none (1.04 against 0.54 J/m²). The dipole is unchecked. Where two metals' barriers were calculated to differ by 0.65 eV or more, the measured difference was typically a third of that, so a ranking of metals is the calculation's, and may not hold in real contacts. The 25 electron barriers that were calculated at 0.6 eV or less, with 1.5 eV or more for holes, were 0.5 eV too low on average. About a fifth of the library was added after this comparison: most of its magnets, ordered alloys and semimetals, every crystal of over 24 atoms, and those with Pr, Nd or a noble gas. Eleven electron barriers with those metals, seven of them Cr's, were then 0.77 eV off, or 0.43 without Cr on BN, which was 2.2 eV too low. Three more were stopped unfinished.", "properties": {"electron barrier": {"bar": "missed, with an error in a change of substrate of 0.63 eV, against a bar of 0.40 and 1.31 for predicting no change", "least_change_taken_as_resolved": "0.65 eV"}, "hole barrier": {"bar": "missed, with an error in a change of substrate of 0.80 eV, against a bar of 0.40 and 1.71 for predicting no change", "least_change_taken_as_resolved": "0.8 eV"}}, "failed": {"a barrier's change between two metals on one substrate": "an error of 0.44 eV, against a bar of 0.40 and 0.38 for predicting no change", "work of separation": "an error in a change of 1.04 J/m², against a bar of 0.45 and 0.54 for predicting no change"}}, "known_limit": "Against measurements of liquid metals on crystals with a gap, this method's works of separation did worse than predicting no change. They are those of ideal, clean faces, and can be many times the measured ones, above all on diamond, SiC and nitrides. Our DFT code often warns that a k-mesh, which is shifted off Γ, lacks the crystal's symmetry. For 107 bulk crystals with that warning, the HSE06 gaps were within 0.1 eV of VASP's. Its effect on the slabs is untested.", "warnings": ["Nothing tests how far the two crystals would react in time, or whether this interface could be grown. Other faces, endings or oxygen contents can give very different values."], "caution": "Some of these results are doubtful; see the notes after them.", "substrate": {"formula": "CuBSe2", "space_group": "I-42d", "lattice_lengths_A": [5.273, 5.273, 9.643], "face": "(101)", "cells_in_the_ending": 1, "outer_planes_before_relaxing": "Se, B at 0.4 Å, Se at 0.9 Å, B at 1.5 Å", "on_the_relaxed_bare_face": "each element's outermost atom lies at a depth of 0.0 Å for Se, 0.9 Å for B and 2.5 Å for Cu", "hse06_gap_eV": 2.34, "r2scan_rvv10_gap_without_spin_orbit_coupling_eV": 1.66, "spin_orbit_coupling_included": true, "bare_ionisation_energy_eV": 5.74, "bare_electron_affinity_eV": 3.4}, "film": {"formula": "BaMoO3", "space_group": "Pm-3m", "lattice_lengths_A": [4.03, 4.03, 4.03], "face": "(110)", "cells_in_the_ending": 1, "outer_planes_before_relaxing": "O, BaMoO at 1.4 Å, O₂ at 2.8 Å (the cut goes through a plane of O₂, and leaves it partly filled, with O)", "on_the_relaxed_bare_face": "each element's outermost atom lies at a depth of 0.0 Å for O, 1.2 Å for Ba and 1.3 Å for Mo", "note": "The lattice lengths are the unstrained crystal's, and the bare levels the strained film's.", "bare_work_function_eV": 3.67}, "fit": "4 cells of BaMoO₃(110) on 3 of CuBSe₂(101), with [1-12] along [1-3-1], in 86.9 Å² and 196 atoms; the film is strained by −1.9% and −3.6% in the plane and +2.3% along its normal", "values": {"electron_barrier_eV": 1.47, "hole_barrier_eV": 0.88, "work_of_separation_J_per_m2": 1.07, "shortest_distance_across_A": 1.32, "interface_dipole_eV": -1.19}, "standard_errors": {"work_of_separation_J_per_m2": 0.04, "electron_barrier_eV": 0.07, "hole_barrier_eV": 0.07, "interface_dipole_eV": 0.32, "shortest_distance_across_A": 0.28}, "definitions": {"electron_barrier_eV": "The substrate's conduction edge less the Fermi level.", "hole_barrier_eV": "The Fermi level less the substrate's valence edge.", "work_of_separation_J_per_m2": "The energy to part the interface into two relaxed slabs, with the film still strained.", "shortest_distance_across_A": "The shortest distance between an atom of the substrate and one of the film.", "interface_dipole_eV": "How far joining raises the film's levels against the substrate's, from where a common vacuum level puts them.", "standard_errors": "Rough allowances for tied endings, a field in a slab, charge in r²SCAN's bands or a semimetal's gap on the k-mesh. They aren't statistical, and leave out the method's own error."}, "search": ["the learned potential PET-MAD, with D3's dispersion, relaxed 32 placings of 2 pairs of endings, and has a work of separation of 1.03 J/m² for this one", "CuBSe₂ ends, before relaxing and in one cell of its face, in Se, B at 0.4 Å, Se at 0.9 Å, B at 1.5 Å", "BaMoO₃ ends, before relaxing and in one cell of its face, in O, BaMoO at 1.4 Å, O₂ at 2.8 Å (the cut goes through a plane of O₂, and leaves it partly filled, with O)"], "other_endings": ["in the same DFT with CuBSe₂ ending in Cu, Se at 0.6 Å, Cu at 1.2 Å, Se at 1.9 Å, which ranks 0.09 J/m² behind: electron barrier 1.33 eV, hole barrier 1.02 eV, dipole −0.55 eV and work of separation 0.98 J/m², with a bare ionisation energy of 5.24 eV for CuBSe₂ and O–Cu nearest across (its joined cell's furthest atom, of Cu, moved 0.62 Å)", "another pair of endings ties with the first, in this ranking or in the potential's alone, so its values could have come first"], "bonding": "shortest distance across 1.32 Å (O–B, the film's atom first); contacts within 1.17 times their covalent radii and 0.7 Å of both atoms' shortest: O–B 2.3 per nm² at 1.32–1.38 Å, Mo–Se 3.5 per nm² at 2.78–2.94 Å, Ba–Se 5.8 per nm² at 3.12–3.42 Å", "structure": {"cell_A": [[7.91, 5.495, 0.0], [-7.91, 5.495, 0.0], [0.0, 0.0, 46.08]], "symbols": "Cu Se Cu Se B Se B Se Cu Se Cu Se B Se B Se Cu Se Cu Se B Se B Se Cu Se Cu Se B Se B Se Cu Se Cu Se B Se B Se Cu Se Cu Se B Se B Se Cu Se Cu Se B Se B Se Cu Se Cu Se B Se B Se Cu Se Cu Se B Se B Se Cu Se Cu Se B Se B Se Cu Se Cu Se B Se B Se Cu Se Cu Se B Se B Se O Ba Mo O O O Ba Mo O O O Ba Mo O O O Ba Mo O O O Ba Mo O O O Ba Mo O O O Ba Mo O O O Ba Mo O O O Ba Mo O O O Ba Mo O O O Ba Mo O O O Ba Mo O O O Ba Mo O O O Ba Mo O O O Ba Mo O O O Ba Mo O O O Ba Mo O O O Ba Mo O O O Ba Mo O O O Ba Mo O O", "substrate_atoms": 96, "positions_from_the_learned_potential_A": [[2.72, 7.02, 6.87], [-0.68, 8.15, 6.6], [-5.02, 3.92, 7.65], [1.24, 6.01, 8.2], [-0.06, 7.65, 8.5], [1.07, 9.32, 9.13], [2.64, 5.52, 9.7], [-1.33, 7.09, 10.07], [2.63, 8.91, 10.86], [-3.71, 5.09, 11.43], [-0.0, 6.78, 12.0], [1.32, 8.59, 12.8], [-0.0, 10.16, 13.16], [-1.56, 6.36, 13.74], [2.64, 8.05, 14.32], [-3.96, 4.12, 14.68], [-0.0, 5.93, 15.48], [1.56, 7.62, 16.05], [-0.0, 9.31, 16.63], [-1.32, 5.62, 17.42], [2.64, 7.2, 17.79], [-4.2, 3.39, 18.37], [-5.27, 5.08, 18.93], [1.31, 6.64, 19.31], [0.04, 8.46, 20.14], [-6.31, 4.67, 20.67], [2.64, 6.39, 21.26], [-1.43, 8.1, 21.98], [-5.21, 4.28, 22.43], [1.05, 5.95, 23.03], [0.21, 7.75, 22.94], [1.21, 9.3, 23.82], [-2.55, 7.02, 6.87], [1.96, 2.66, 6.6], [5.52, 3.92, 7.65], [-4.03, 6.01, 8.2], [2.58, 2.16, 8.5], [3.71, 3.82, 9.13], [-2.63, 5.52, 9.7], [1.3, 1.6, 10.07], [-2.64, 8.91, 10.86], [6.84, 5.09, 11.43], [-5.27, 6.78, 12.0], [3.96, 3.09, 12.8], [2.64, 4.67, 13.16], [1.08, 0.86, 13.74], [-2.64, 8.05, 14.32], [-1.32, 9.62, 14.68], [-5.27, 5.93, 15.48], [-3.71, 7.62, 16.05], [2.64, 3.82, 16.63], [-6.59, 5.62, 17.42], [-2.64, 7.2, 17.79], [-1.56, 8.89, 18.37], [5.28, 5.09, 18.94], [-3.98, 6.67, 19.3], [2.64, 2.99, 20.1], [4.2, 4.69, 20.66], [-2.74, 6.26, 21.27], [1.29, 2.78, 22.02], [5.32, 4.34, 22.38], [-4.23, 5.98, 23.08], [2.53, 2.24, 23.62], [4.05, 3.87, 23.9], [0.08, 1.52, 6.87], [-3.31, 2.66, 6.6], [0.25, 3.92, 7.65], [6.52, 6.01, 8.2], [-2.7, 2.16, 8.5], [-1.56, 3.82, 9.13], [0.0, 0.02, 9.7], [3.94, 7.09, 10.07], [-0.0, 3.41, 10.86], [1.56, 5.09, 11.43], [5.27, 6.78, 12.0], [-1.32, 3.09, 12.8], [-2.64, 4.67, 13.16], [3.71, 6.36, 13.74], [-0.0, 2.55, 14.32], [1.32, 4.12, 14.68], [5.27, 5.93, 15.48], [-1.08, 2.13, 16.05], [-2.64, 3.82, 16.63], [3.96, 5.62, 17.42], [-0.0, 1.7, 17.79], [1.08, 3.39, 18.37], [-0.01, 5.07, 18.94], [-1.33, 1.19, 19.29], [-2.73, 2.93, 20.19], [-1.13, 4.64, 20.65], [0.12, 0.92, 21.14], [3.93, 8.1, 22.18], [-0.05, 4.33, 22.39], [6.54, 5.9, 22.87], [-2.39, 2.03, 23.69], [-1.54, 3.93, 23.83], [1.72, 1.69, 39.48], [3.7, 5.7, 38.24], [1.72, 2.86, 38.14], [3.7, 3.0, 38.09], [1.72, 4.43, 36.7], [1.72, 1.71, 36.58], [3.7, 3.04, 35.2], [1.72, 5.76, 35.22], [3.7, 5.77, 35.22], [1.72, 1.65, 33.75], [1.72, 4.4, 33.75], [3.7, 5.77, 32.29], [1.72, 3.02, 32.29], [3.7, 3.02, 32.29], [1.72, 4.39, 30.84], [1.73, 1.64, 30.86], [3.72, 3.03, 29.42], [1.72, 5.77, 29.4], [3.71, 5.76, 29.39], [1.7, 1.67, 28.01], [1.69, 4.4, 27.97], [3.73, 5.74, 26.51], [1.71, 2.93, 26.59], [3.68, 2.96, 26.66], [1.87, 2.07, 24.82], [-2.23, 7.19, 39.48], [-0.26, 0.2, 38.24], [-2.23, 8.35, 38.14], [-0.25, 8.5, 38.09], [5.68, 4.43, 36.7], [-2.23, 7.21, 36.58], [-0.26, 8.54, 35.2], [5.68, 5.76, 35.22], [-0.25, 0.27, 35.22], [-2.23, 7.14, 33.75], [5.68, 4.4, 33.75], [-0.25, 0.28, 32.29], [-2.23, 8.52, 32.29], [-0.25, 8.52, 32.29], [5.68, 4.4, 30.82], [-2.24, 7.13, 30.84], [-0.26, 8.54, 29.35], [5.69, 5.78, 29.35], [-0.26, 0.29, 29.38], [-2.18, 7.21, 28.01], [5.71, 4.43, 27.88], [7.55, 5.72, 26.13], [-2.29, 8.37, 26.44], [-0.25, 8.53, 26.49], [-2.17, 7.07, 25.25], [-2.23, 1.69, 39.48], [-0.26, 5.7, 38.24], [-2.23, 2.86, 38.14], [-0.25, 3.0, 38.09], [-2.23, 4.43, 36.7], [-2.23, 1.71, 36.58], [-0.26, 3.04, 35.2], [-2.23, 5.76, 35.22], [-0.25, 5.77, 35.22], [-2.23, 1.65, 33.75], [-2.23, 4.4, 33.75], [-0.25, 5.77, 32.29], [-2.23, 3.02, 32.29], [-0.25, 3.02, 32.29], [-2.23, 4.4, 30.84], [-2.23, 1.65, 30.84], [-0.28, 3.02, 29.4], [-2.23, 5.76, 29.37], [-0.25, 5.77, 29.4], [-2.26, 1.68, 27.93], [-2.19, 4.44, 27.92], [-0.25, 5.73, 26.38], [-2.2, 3.02, 26.47], [-0.25, 2.94, 26.5], [5.32, 7.13, 25.0], [1.72, 7.19, 39.48], [-4.21, 5.7, 38.24], [1.72, 8.35, 38.14], [-4.21, 3.0, 38.09], [-6.19, 4.43, 36.7], [1.72, 7.21, 36.58], [-4.21, 3.04, 35.2], [-6.19, 5.76, 35.22], [-4.21, 5.77, 35.22], [1.72, 7.14, 33.75], [-6.19, 4.4, 33.75], [-4.21, 5.77, 32.29], [1.72, 8.52, 32.29], [-4.21, 3.02, 32.29], [-6.18, 4.39, 30.82], [1.73, 7.13, 30.86], [-4.21, 3.04, 29.36], [-6.2, 5.76, 29.36], [-4.21, 5.77, 29.36], [1.74, 7.26, 28.07], [-6.22, 4.47, 27.84], [-4.23, 5.74, 26.33], [1.72, 8.42, 26.45], [-4.21, 3.12, 26.49], [1.81, 6.91, 25.5]], "relaxed_positions_A": [[2.72, 7.02, 6.87], [-0.68, 8.15, 6.6], [-5.02, 3.92, 7.65], [1.24, 6.01, 8.2], [-0.06, 7.65, 8.5], [1.07, 9.32, 9.13], [2.64, 5.52, 9.7], [-1.33, 7.09, 10.07], [2.63, 8.91, 10.86], [-3.71, 5.09, 11.43], [0.0, 6.78, 12.0], [1.32, 8.59, 12.8], [0.0, 10.16, 13.16], [-1.56, 6.36, 13.74], [2.64, 8.05, 14.32], [-3.96, 4.12, 14.68], [0.0, 5.93, 15.48], [1.56, 7.62, 16.05], [0.0, 9.31, 16.63], [-1.32, 5.62, 17.42], [2.64, 7.2, 17.79], [-4.2, 3.39, 18.37], [-5.27, 5.07, 18.93], [1.33, 6.64, 19.32], [0.01, 8.45, 20.11], [-6.31, 4.64, 20.66], [2.66, 6.33, 21.27], [-1.38, 8.14, 22.0], [-5.2, 4.21, 22.42], [1.09, 5.92, 23.04], [0.25, 7.71, 22.96], [1.21, 9.27, 23.81], [-2.55, 7.02, 6.87], [1.96, 2.66, 6.6], [5.52, 3.92, 7.65], [-4.03, 6.01, 8.2], [2.58, 2.16, 8.5], [3.71, 3.82, 9.13], [-2.63, 5.52, 9.7], [1.3, 1.6, 10.07], [-2.64, 8.91, 10.86], [6.84, 5.09, 11.43], [-5.27, 6.78, 12.0], [3.96, 3.09, 12.8], [2.64, 4.67, 13.16], [1.08, 0.86, 13.74], [-2.64, 8.05, 14.32], [-1.32, 9.62, 14.68], [-5.27, 5.93, 15.48], [-3.71, 7.62, 16.05], [2.64, 3.82, 16.63], [-6.59, 5.62, 17.42], [-2.64, 7.2, 17.79], [-1.56, 8.89, 18.37], [5.28, 5.1, 18.97], [-3.97, 6.66, 19.3], [2.69, 3.0, 20.09], [4.27, 4.68, 20.74], [-2.75, 6.34, 21.3], [1.34, 2.81, 22.06], [5.49, 4.44, 22.49], [-4.29, 5.93, 23.08], [2.13, 1.78, 23.6], [4.37, 3.97, 24.07], [0.08, 1.52, 6.87], [-3.31, 2.66, 6.6], [0.25, 3.92, 7.65], [6.52, 6.01, 8.2], [-2.7, 2.16, 8.5], [-1.56, 3.82, 9.13], [0.0, 0.02, 9.7], [3.94, 7.09, 10.07], [-0.0, 3.41, 10.86], [1.56, 5.09, 11.43], [5.27, 6.78, 12.0], [-1.32, 3.09, 12.8], [-2.64, 4.67, 13.16], [3.71, 6.36, 13.74], [0.0, 2.55, 14.32], [1.32, 4.12, 14.68], [5.27, 5.93, 15.48], [-1.08, 2.13, 16.05], [-2.64, 3.82, 16.63], [3.96, 5.62, 17.42], [0.0, 1.7, 17.79], [1.08, 3.39, 18.37], [-0.01, 5.08, 18.94], [-1.32, 1.2, 19.29], [-2.7, 2.96, 20.17], [-1.12, 4.69, 20.65], [0.2, 0.97, 21.07], [3.95, 8.08, 22.14], [-0.06, 4.34, 22.39], [6.68, 6.04, 22.85], [-2.4, 2.08, 23.65], [-1.54, 3.99, 23.77], [1.67, 1.7, 39.45], [3.65, 5.7, 38.21], [1.67, 2.86, 38.11], [3.65, 3.01, 38.06], [1.67, 4.44, 36.67], [1.67, 1.72, 36.55], [3.65, 3.05, 35.17], [1.67, 5.77, 35.19], [3.65, 5.77, 35.19], [1.67, 1.65, 33.72], [1.67, 4.4, 33.72], [3.65, 5.78, 32.26], [1.67, 3.03, 32.26], [3.65, 3.03, 32.26], [1.68, 4.38, 30.82], [1.67, 1.64, 30.84], [3.67, 3.01, 29.37], [1.67, 5.75, 29.38], [3.66, 5.75, 29.36], [1.63, 1.67, 27.97], [1.65, 4.39, 27.96], [3.69, 5.81, 26.5], [1.64, 2.98, 26.58], [3.6, 3.0, 26.58], [1.72, 1.78, 24.86], [-2.28, 7.19, 39.45], [-0.31, 0.21, 38.21], [-2.28, 8.36, 38.11], [-0.3, 8.51, 38.06], [5.63, 4.44, 36.67], [-2.28, 7.21, 36.55], [-0.31, 8.54, 35.17], [5.63, 5.77, 35.19], [-0.31, 0.28, 35.19], [-2.28, 7.15, 33.72], [5.63, 4.4, 33.72], [-0.3, 0.28, 32.26], [-2.28, 8.52, 32.26], [-0.3, 8.52, 32.26], [5.63, 4.38, 30.79], [-2.29, 7.12, 30.82], [-0.32, 8.52, 29.3], [5.65, 5.74, 29.33], [-0.31, 0.26, 29.35], [-2.25, 7.19, 27.99], [5.64, 4.43, 27.79], [7.5, 5.75, 26.08], [-2.36, 8.44, 26.36], [-0.31, 8.57, 26.44], [-2.22, 6.99, 25.32], [-2.28, 1.7, 39.45], [-0.31, 5.7, 38.21], [-2.28, 2.86, 38.11], [-0.3, 3.01, 38.06], [-2.28, 4.44, 36.67], [-2.28, 1.72, 36.55], [-0.31, 3.05, 35.17], [-2.28, 5.77, 35.19], [-0.31, 5.77, 35.19], [-2.28, 1.65, 33.72], [-2.28, 4.4, 33.72], [-0.3, 5.78, 32.26], [-2.28, 3.03, 32.26], [-0.3, 3.03, 32.26], [-2.29, 4.39, 30.82], [-2.28, 1.64, 30.82], [-0.33, 3.0, 29.38], [-2.29, 5.76, 29.35], [-0.31, 5.76, 29.38], [-2.29, 1.68, 27.93], [-2.25, 4.43, 27.92], [-0.32, 5.76, 26.4], [-2.27, 3.04, 26.46], [-0.31, 2.98, 26.47], [5.27, 7.2, 24.95], [1.67, 7.19, 39.45], [-4.26, 5.7, 38.21], [1.67, 8.36, 38.11], [-4.26, 3.01, 38.06], [-6.24, 4.44, 36.67], [1.67, 7.21, 36.55], [-4.26, 3.05, 35.17], [-6.24, 5.77, 35.19], [-4.26, 5.77, 35.19], [1.67, 7.15, 33.72], [-6.24, 4.4, 33.72], [-4.26, 5.78, 32.26], [1.67, 8.52, 32.26], [-4.26, 3.03, 32.26], [-6.24, 4.38, 30.79], [1.68, 7.11, 30.84], [-4.26, 3.02, 29.35], [-6.26, 5.73, 29.33], [-4.27, 5.75, 29.33], [1.69, 7.26, 28.07], [-6.29, 4.47, 27.8], [-4.27, 5.76, 26.37], [1.65, 8.45, 26.43], [-4.27, 3.14, 26.49], [1.74, 6.91, 25.51]], "largest_force_eV_per_A": 0.065}, "notes_on_the_results": {"warnings": ["The crystals have begun to react or mix, and the values include that. These atoms have lost at least half of their shortest bonds to their own crystal, and are bonded to the other: 1 Se of CuBSe₂ (from B to Mo)."]}, "run_times": ["structure search with the learned potential PET-MAD and D3 (196 atoms): 517 s on 16 vCPUs (AMD EPYC).", "r²SCAN+rVV10 potentials and edges of a bulk crystal in our DFT code (8 atoms): 9 s on 16 vCPUs (AMD EPYC).", "HSE06 band edges of a bulk crystal in our DFT code (8 atoms): 15 s on 16 vCPUs (AMD EPYC).", "r²SCAN+rVV10 relaxation of a slab in our DFT code, 5 runs (96 to 196 atoms): 96 to 658 s each on 16 vCPUs (AMD EPYC, Intel Xeon).", "r²SCAN+rVV10 single point of a slab in our DFT code, 2 runs (196 atoms): 417 to 461 s each on 60 vCPUs (Intel Xeon).", "r²SCAN+rVV10 single point of a slab in our DFT code, 3 runs (96 to 100 atoms): 190 to 227 s each on 16 vCPUs (Intel Xeon)."]}